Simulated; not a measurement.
{"series": "Selective deposition: each precursor on a layer of CF₃C₂H₄SH [3,3,3-trifluoropropanethiol] on bare W(110)", "what_changes": "the precursor", "about": "These values are gathered from the members' own records, and the series may have further members that aren't given here. A pair of members is compared in the methods that have both. The methods disagree on it if two put it in opposite orders, each by more than any stated margin, and it's otherwise too close to tell if one is within that margin. Signs are counted likewise. A percentage is null where the mean size is within the margin. Agreement between methods doesn't show that they're right.", "quantities": [{"quantity": "the whole precursor's adsorption energy on the full layer, in eV", "methods_and_checks": ["Plane-wave PAW DFT on slabs in the DFT code. Learned potentials proposed the structures, r²SCAN+rVV10 converged them, and any other method is a single point on those. Energies have no zero-point terms. Each member has the fastest of its searched reactions, by transition-state theory at 250 °C and 10 Pa, so the sort can change along the series. A product can fall back until its by-product leaves, or until a further step uses it up, which is assumed to take a second. An H atom that splits off an arriving molecule on a metal is assumed not to return. The layer is one packing in a small periodic cell, on an ideal slab, and a missing molecule repeats in every cell. A real layer has a range of gaps, and boundaries and dirt, and can spread aside to make room. A co-reactant can also change it, as by hydrolysing a silane's remaining ligands. So these numbers don't say whether a real film grows. No barrier in a layer has been checked against a measurement. Forty cases on layers were searched again, from another seed and with twice the effort. In r²SCAN+rVV10, 76 bound states moved by 0.06 eV on average (5% of the binding), and three were lower by 0.2 to 0.9 eV. 126 reactions' tops moved by 0.15 eV (13% of their mean distance from the gas's level): 12 were lower by 0.2 to 1.3 eV, and 14 higher by 0.2 to 1.0. So the fastest rate at 250 °C moved over a hundredfold on 17 of 75 faces. Both searches share their potentials and their rules for sites, and can miss the same path. These are calculated steps on ideal slabs, and no forecast of whether or where a film grows, even where the methods agree. A rule that we built on such steps called 22 of 50 published cases of selective deposition rightly (44%), where always saying “no selectivity” gets 25."], "members": [{"member": "HfCl₄ [hafnium tetrachloride]", "r²SCAN+rVV10": -0.35, "rev-vdW-DF2": -0.26, "optB88-vdW": -0.44}, {"member": "MoCl₅ [molybdenum pentachloride]", "r²SCAN+rVV10": -0.39, "rev-vdW-DF2": -0.29, "optB88-vdW": -0.46}]}, {"quantity": "the energy of the fastest reaction's top on the full layer, from the reactants, in eV"}, {"quantity": "the whole precursor's adsorption energy on the layer with one molecule missing, in eV", "methods_and_checks": ["Plane-wave PAW DFT on slabs in the DFT code. Learned potentials proposed the structures, r²SCAN+rVV10 converged them, and any other method is a single point on those. Energies have no zero-point terms. Each member has the fastest of its searched reactions, by transition-state theory at 250 °C and 10 Pa, so the sort can change along the series. A product can fall back until its by-product leaves, or until a further step uses it up, which is assumed to take a second. An H atom that splits off an arriving molecule on a metal is assumed not to return. The layer is one packing in a small periodic cell, on an ideal slab, and a missing molecule repeats in every cell. A real layer has a range of gaps, and boundaries and dirt, and can spread aside to make room. A co-reactant can also change it, as by hydrolysing a silane's remaining ligands. So these numbers don't say whether a real film grows. No barrier in a layer has been checked against a measurement. Forty cases on layers were searched again, from another seed and with twice the effort. In r²SCAN+rVV10, 76 bound states moved by 0.06 eV on average (5% of the binding), and three were lower by 0.2 to 0.9 eV. 126 reactions' tops moved by 0.15 eV (13% of their mean distance from the gas's level): 12 were lower by 0.2 to 1.3 eV, and 14 higher by 0.2 to 1.0. So the fastest rate at 250 °C moved over a hundredfold on 17 of 75 faces. Both searches share their potentials and their rules for sites, and can miss the same path. These are calculated steps on ideal slabs, and no forecast of whether or where a film grows, even where the methods agree. A rule that we built on such steps called 22 of 50 published cases of selective deposition rightly (44%), where always saying “no selectivity” gets 25."], "members": [{"member": "HfCl₄ [hafnium tetrachloride]", "r²SCAN+rVV10": -0.39, "rev-vdW-DF2": -0.3, "optB88-vdW": -0.51}, {"member": "MoCl₅ [molybdenum pentachloride]", "note": "It binds more strongly beyond a barrier to its entry.", "r²SCAN+rVV10": -0.57, "rev-vdW-DF2": -0.42, "optB88-vdW": -0.65}]}, {"quantity": "the energy of the fastest reaction's top on the layer with one molecule missing, from the reactants, in eV"}]}